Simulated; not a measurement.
{"material": "Fm-3m NiO(100) on C2/m SrBi₂O₄(100)", "family": "junctions of semiconductors and insulators", "design": {"substrate": "SrBi2O4", "film": "NiO", "fit": 1}, "method": "One abrupt interface between two stoichiometric slabs in vacuum, at 0 K, with the film strained to the substrate. Indices are on the axes of each space group's standard setting. Each crystal was relaxed beforehand in r²SCAN+rVV10 in VASP. The learned potential PET-MAD ranked its faces and endings, and with D3 chose the arrangement, and but for magnetic metals and some other magnets set the film's thinning and inner displacements and each slab's far face, which DFT holds as they are. r²SCAN+rVV10 in our DFT code (PAW, 480 eV, dipole correction) relaxed up to 6 Å on each side of the interface, and the same atoms of each slab alone, for up to three pairs of endings. The values are those of the pair with the highest work of separation less the cost of its two cuts, which is the potential's less what the bare slabs gain in DFT. Band edges are those of the unstrained bulk crystals in HSE06, plus any spin–orbit shift from r²SCAN in VASP, lined up by the atoms' potentials in each slab's middle, and followed to the interface along any field there.", "check_against_measurements": {"summary": "The valence offsets were compared with published measurements on 103 pairs, whatever face was measured, and the conduction offsets on 40, many of them derived from measured gaps. They were 0.91 and 0.93 eV off (root mean square). Half of the valence offsets were within 0.38 eV, but 19 missed by over 1 eV, and the worst by 3.9 eV. Sorted afterwards, those with a face that is said to be made neutral by a partly filled plane, or with a warning of a field, did no better than predicting no change, and those with a gap of over 6 eV were about 1.2 eV off. The work and the dipole are unchecked. About a fifth of the library was added after this comparison: most of its magnets, ordered alloys and semimetals, every crystal of over 24 atoms, and those with Pr, Nd or a noble gas.", "properties": {"valence offset": {"bar": "missed, with a mean error in a change of 0.92 eV, against a bar of 0.35 and 1.76 for predicting no change", "least_change_taken_as_resolved": "0.95 eV"}, "conduction offset": {"bar": "missed, with a mean error in a change of 0.70 eV, against a bar of 0.35 and 1.42 for predicting no change", "least_change_taken_as_resolved": "0.95 eV"}}}, "known_limit": "Our DFT code often warns that a k-mesh, which is shifted off Γ, lacks the crystal's symmetry. For 107 bulk crystals with that warning, the HSE06 gaps were within 0.1 eV of VASP's. Its effect on the slabs is untested.", "warnings": ["HSE06 can miss a magnet's gap by over 1 eV. It makes those of iron(III)'s and chromium(III)'s oxides too wide, and those of manganese(II)'s compounds too narrow.", "Nothing tests how far the two crystals would react in time, or whether this interface could be grown. Other faces, endings or oxygen contents can give very different values."], "substrate": {"formula": "SrBi2O4", "space_group": "C2/m", "lattice_lengths_A": [19.207, 4.337, 6.036], "face": "(100)", "cells_in_the_ending": 1, "outer_planes_before_relaxing": "BiO₂, Bi at 0.4 Å, O at 1.9 Å, O at 2.5 Å", "on_the_relaxed_bare_face": "each element's outermost atom lies at a depth of 0.0 Å for Bi, 0.3 Å for O and 3.1 Å for Sr", "hse06_gap_eV": 3.53, "r2scan_rvv10_gap_without_spin_orbit_coupling_eV": 2.99, "spin_orbit_coupling_included": true, "bare_ionisation_energy_eV": 5.38, "bare_electron_affinity_eV": 1.85}, "film": {"formula": "NiO", "space_group": "Fm-3m", "lattice_lengths_A": [4.149, 4.149, 4.149], "face": "(100)", "cells_in_the_ending": 1, "outer_planes_before_relaxing": "Ni₂O₂, Ni₂O₂ at 2.1 Å", "on_the_relaxed_bare_face": "each element's outermost atom lies at a depth of 0.0 Å for O and 0.0 Å for Ni", "space_group_note": "The group is that without the spins. The cell was relaxed in a magnetic order of lower symmetry.", "note": "The lattice lengths are the unstrained crystal's, and the bare levels the strained film's.", "hse06_gap_eV": 4.63, "r2scan_rvv10_gap_without_spin_orbit_coupling_eV": 2.4, "spin_orbit_coupling_included": false, "bare_ionisation_energy_eV": 6.07, "bare_electron_affinity_eV": 1.44}, "fit": "3 cells of NiO(100) on 2 of SrBi₂O₄(100), with [01-1] along [001], in 52.4 Å² and 164 atoms; the film is strained by +2.9% and −1.5% in the plane and −0.2% along its normal", "values": {"valence_offset_eV": 0.21, "conduction_offset_eV": 1.3, "work_of_separation_J_per_m2": 0.6, "shortest_distance_across_A": 2.28, "interface_dipole_eV": 0.9, "alignment": "staggered (type II), with the lower conduction edge in SrBi₂O₄ and the higher valence edge in NiO"}, "standard_errors": {}, "definitions": {"valence_offset_eV": "The film's valence edge less the substrate's.", "conduction_offset_eV": "The film's conduction edge less the substrate's.", "work_of_separation_J_per_m2": "The energy to part the interface into two relaxed slabs, with the film still strained.", "shortest_distance_across_A": "The shortest distance between an atom of the substrate and one of the film.", "interface_dipole_eV": "How far joining raises the film's levels against the substrate's, from where a common vacuum level puts them."}, "search": ["the learned potential PET-MAD, with D3's dispersion, relaxed 32 placings, and has a work of separation of 0.50 J/m² for this one", "SrBi₂O₄ ends, before relaxing and in one cell of its face, in BiO₂, Bi at 0.4 Å, O at 1.9 Å, O at 2.5 Å", "NiO ends, before relaxing and in one cell of its face, in Ni₂O₂, Ni₂O₂ at 2.1 Å", "the potential has no spin, and was given Mg in place of Ni"], "other_endings": [], "bonding": "shortest distance across 2.28 Å (Ni–O, the film's atom first); contacts within 1.17 times their covalent radii and 0.7 Å of both atoms' shortest: Ni–Bi 1.9 per nm² at 2.91 Å", "magnetism": ["bulk NiO is antiferromagnetic, with 1.6 µB on Ni, which came lowest from 3 collinear starts in VASP's r²SCAN before it was relaxed, by 170 meV for each magnetic atom; longer and non-collinear orders weren't tried, and the real crystal's may differ", "in our DFT code's spheres, which differ from VASP's, its magnetic atoms nearest the interface have 1.5 to 1.6 µB on Ni, against 1.6 µB on Ni at the bare face; inside the slab they have 1.6 µB on Ni", "NiO's cells are counted as magnetic ones, and its slab's moments needn't cancel", "with spins started as in the bulk, the joined cell has 0.0 µB, and its parts 0.0"], "moments_of_the_structures_atoms_bohr_magnetons": [0.0, 0.0, -0.0, -0.0, 0.0, 0.0, 0.0, 0.0, 0.0, 0.0, -0.0, -0.0, -0.0, 0.0, -0.0, 0.0, 0.0, 0.0, -0.0, 0.0, 0.0, 0.0, -0.01, 0.01, -0.0, -0.0, 0.01, 0.0, 0.0, 0.0, -0.0, -0.0, 0.0, 0.0, 0.0, 0.0, 0.0, 0.0, -0.0, -0.0, 0.0, 0.0, -0.0, 0.0, 0.0, 0.0, -0.0, 0.0, 0.0, -0.0, -0.01, 0.03, -0.0, -0.03, 0.01, 0.01, 1.57, 0.06, -1.57, -0.06, 1.58, -0.03, -1.58, 0.03, 1.57, 0.0, -1.57, -0.0, 1.57, -0.0, -1.57, 0.0, 1.57, -0.0, -1.57, 0.0, 1.57, 0.0, -1.57, -0.0, 1.56, -0.0, -1.56, 0.0, 1.57, 0.04, -1.57, -0.04, 1.54, -0.05, -1.53, 0.05, 1.57, 0.06, -1.57, -0.06, 1.58, -0.03, -1.58, 0.03, 1.57, 0.0, -1.57, -0.0, 1.57, -0.0, -1.57, 0.0, 1.57, -0.0, -1.57, 0.0, 1.57, 0.0, -1.57, -0.0, 1.56, -0.01, -1.56, 0.0, 1.57, 0.04, -1.57, -0.04, 1.54, -0.05, -1.53, 0.06, 1.57, 0.06, -1.57, -0.06, 1.58, -0.03, -1.58, 0.03, 1.57, 0.0, -1.57, -0.0, 1.57, -0.0, -1.57, 0.0, 1.57, -0.0, -1.57, 0.0, 1.57, 0.0, -1.57, -0.0, 1.57, -0.01, -1.56, 0.0, 1.57, 0.03, -1.57, -0.0, 1.53, -0.05, -1.61, 0.06], "structure": {"cell_A": [[0.0, 6.036, 0.0], [-8.675, 0.0, 0.0], [0.0, 0.0, 50.4]], "symbols": "Bi O O Bi O O Sr Sr O O Bi O O Bi Bi O O Bi O O Sr Sr O O Bi O O Bi Bi O O Bi O O Sr Sr O O Bi O O Bi Bi O O Bi O O Sr Sr O O Bi O O Bi Ni O Ni O Ni O Ni O Ni O Ni O Ni O Ni O Ni O Ni O Ni O Ni O Ni O Ni O Ni O Ni O Ni O Ni O Ni O Ni O Ni O Ni O Ni O Ni O Ni O Ni O Ni O Ni O Ni O Ni O Ni O Ni O Ni O Ni O Ni O Ni O Ni O Ni O Ni O Ni O Ni O Ni O Ni O Ni O Ni O Ni O Ni O Ni O Ni O Ni O Ni O Ni O Ni O Ni O", "substrate_atoms": 56, "positions_from_the_learned_potential_A": [[-2.17, 3.1, 7.24], [-4.33, 3.73, 7.54], [-2.17, 5.21, 7.58], [-4.34, 5.89, 7.66], [-2.17, 2.38, 9.13], [-8.67, 5.84, 9.68], [-4.34, 3.43, 10.3], [-2.17, 0.56, 10.82], [-2.17, 4.19, 11.45], [-4.34, 1.6, 11.99], [-2.17, 4.11, 13.46], [-4.34, 4.8, 13.61], [-2.17, 0.24, 13.61], [-0.0, 0.89, 13.9], [-4.34, 3.79, 16.79], [-2.17, 4.43, 17.08], [-4.34, 5.92, 17.08], [-2.17, 0.56, 17.23], [-0.0, 3.08, 18.7], [-2.17, 0.45, 19.25], [-2.17, 4.11, 19.84], [-4.35, 1.22, 20.36], [-4.45, 4.88, 21.11], [-2.17, 2.28, 21.46], [-0.01, 4.89, 23.12], [-2.17, 5.56, 23.18], [-4.36, 1.01, 23.13], [-2.17, 1.66, 23.38], [-6.51, 3.1, 7.24], [-8.67, 3.73, 7.54], [-6.5, 5.21, 7.58], [-0.0, 5.89, 7.66], [-6.5, 2.38, 9.13], [-4.34, 5.84, 9.68], [-8.67, 3.43, 10.3], [-6.5, 0.56, 10.82], [-6.51, 4.19, 11.45], [-8.67, 1.6, 11.99], [-6.51, 4.11, 13.46], [-8.67, 4.8, 13.61], [-6.51, 0.24, 13.61], [-4.34, 0.89, 13.9], [-8.67, 3.79, 16.79], [-6.51, 4.43, 17.08], [-8.67, 5.92, 17.08], [-6.51, 0.56, 17.23], [-4.34, 3.08, 18.7], [-6.51, 0.46, 19.24], [-6.51, 4.08, 19.83], [-8.66, 1.22, 20.36], [-8.56, 4.88, 21.11], [-6.51, 2.18, 21.53], [-4.33, 4.89, 23.11], [-6.5, 5.54, 23.87], [-8.65, 1.01, 23.14], [-6.5, 1.68, 23.49], [-0.71, 2.36, 43.15], [-2.16, 3.87, 43.16], [-0.71, 5.38, 43.15], [-2.16, 0.85, 43.16], [-2.16, 3.87, 41.06], [-0.71, 5.38, 41.04], [-2.16, 0.85, 41.06], [-0.71, 2.36, 41.04], [-0.71, 5.38, 38.96], [-2.16, 0.85, 38.95], [-0.71, 2.36, 38.97], [-2.16, 3.87, 38.95], [-2.16, 0.85, 36.86], [-0.71, 2.36, 36.86], [-2.16, 3.87, 36.86], [-0.71, 5.38, 36.86], [-0.71, 2.37, 34.79], [-2.16, 3.87, 34.79], [-0.71, 5.38, 34.79], [-2.16, 0.86, 34.79], [-2.16, 3.88, 32.72], [-0.71, 5.39, 32.72], [-2.16, 0.86, 32.72], [-0.71, 2.37, 32.72], [-0.71, 5.39, 30.62], [-2.16, 0.86, 30.64], [-0.7, 2.37, 30.62], [-2.16, 3.88, 30.64], [-2.16, 0.86, 28.54], [-0.71, 2.37, 28.55], [-2.16, 3.87, 28.54], [-0.71, 5.39, 28.55], [-0.71, 2.37, 26.47], [-2.16, 3.88, 26.44], [-0.72, 5.39, 26.47], [-2.16, 0.86, 26.45], [-3.6, 2.36, 43.15], [-5.05, 3.87, 43.16], [-3.6, 5.38, 43.15], [-5.05, 0.85, 43.16], [-5.05, 3.87, 41.06], [-3.61, 5.38, 41.04], [-5.05, 0.85, 41.06], [-3.6, 2.36, 41.04], [-3.6, 5.38, 38.96], [-5.05, 0.85, 38.95], [-3.6, 2.36, 38.97], [-5.05, 3.87, 38.95], [-5.05, 0.85, 36.86], [-3.6, 2.36, 36.86], [-5.05, 3.87, 36.86], [-3.6, 5.38, 36.86], [-3.6, 2.37, 34.79], [-5.05, 3.87, 34.79], [-3.6, 5.38, 34.79], [-5.05, 0.86, 34.79], [-5.05, 3.88, 32.72], [-3.6, 5.39, 32.72], [-5.05, 0.86, 32.72], [-3.6, 2.37, 32.72], [-3.61, 5.39, 30.62], [-5.05, 0.86, 30.65], [-3.61, 2.37, 30.62], [-5.05, 3.88, 30.65], [-5.07, 0.84, 28.51], [-3.61, 2.37, 28.55], [-5.07, 3.9, 28.51], [-3.6, 5.39, 28.56], [-3.61, 2.37, 26.47], [-5.04, 3.88, 26.42], [-3.6, 5.39, 26.47], [-5.04, 0.87, 26.43], [-6.5, 2.36, 43.15], [-7.94, 3.87, 43.16], [-6.5, 5.38, 43.15], [-7.94, 0.85, 43.16], [-7.94, 3.87, 41.06], [-6.5, 5.38, 41.04], [-7.94, 0.85, 41.06], [-6.5, 2.36, 41.04], [-6.49, 5.38, 38.96], [-7.94, 0.85, 38.95], [-6.49, 2.36, 38.97], [-7.94, 3.87, 38.95], [-7.94, 0.85, 36.86], [-6.49, 2.36, 36.86], [-7.94, 3.87, 36.86], [-6.49, 5.38, 36.86], [-6.49, 2.37, 34.79], [-7.94, 3.87, 34.79], [-6.49, 5.38, 34.79], [-7.94, 0.86, 34.79], [-7.94, 3.88, 32.72], [-6.49, 5.39, 32.72], [-7.94, 0.86, 32.72], [-6.49, 2.37, 32.72], [-6.49, 5.39, 30.62], [-7.94, 0.86, 30.65], [-6.49, 2.37, 30.62], [-7.94, 3.88, 30.65], [-7.92, 0.84, 28.51], [-6.5, 2.37, 28.55], [-7.92, 3.9, 28.51], [-6.5, 5.39, 28.58], [-6.5, 2.38, 26.48], [-7.95, 3.88, 26.42], [-6.5, 5.39, 26.08], [-7.95, 0.87, 26.43]], "relaxed_positions_A": [[-2.17, 3.1, 7.24], [-4.33, 3.73, 7.54], [-2.17, 5.21, 7.58], [-4.34, 5.89, 7.66], [-2.17, 2.38, 9.13], [-8.67, 5.84, 9.68], [-4.34, 3.43, 10.3], [-2.17, 0.56, 10.82], [-2.17, 4.19, 11.45], [-4.34, 1.6, 11.99], [-2.17, 4.11, 13.46], [-4.34, 4.8, 13.61], [-2.17, 0.24, 13.61], [0.0, 0.89, 13.9], [-4.34, 3.79, 16.79], [-2.17, 4.43, 17.08], [-4.34, 5.92, 17.08], [-2.17, 0.56, 17.23], [0.0, 3.08, 18.7], [-2.17, 0.46, 19.24], [-2.17, 4.12, 19.9], [-4.35, 1.23, 20.43], [-4.46, 4.87, 21.16], [-2.17, 2.29, 21.53], [-0.01, 4.9, 23.19], [-2.17, 5.57, 23.14], [-4.37, 1.01, 23.16], [-2.17, 1.65, 23.46], [-6.51, 3.1, 7.24], [-8.67, 3.73, 7.54], [-6.5, 5.21, 7.58], [-0.0, 5.89, 7.66], [-6.5, 2.38, 9.13], [-4.34, 5.84, 9.68], [-8.67, 3.43, 10.3], [-6.5, 0.56, 10.82], [-6.51, 4.19, 11.45], [-8.67, 1.6, 11.99], [-6.51, 4.11, 13.46], [-8.67, 4.8, 13.61], [-6.51, 0.24, 13.61], [-4.34, 0.89, 13.9], [-8.67, 3.79, 16.79], [-6.51, 4.43, 17.08], [-8.67, 5.92, 17.08], [-6.51, 0.56, 17.23], [-4.34, 3.08, 18.7], [-6.51, 0.47, 19.24], [-6.51, 4.08, 19.89], [-8.66, 1.23, 20.43], [-8.56, 4.88, 21.17], [-6.51, 2.19, 21.61], [-4.33, 4.9, 23.19], [-6.5, 5.54, 23.92], [-8.64, 1.01, 23.17], [-6.5, 1.67, 23.59], [-0.71, 2.35, 43.02], [-2.16, 3.86, 43.03], [-0.71, 5.36, 43.01], [-2.16, 0.84, 43.03], [-2.16, 3.86, 40.93], [-0.72, 5.36, 40.91], [-2.16, 0.84, 40.93], [-0.71, 2.35, 40.91], [-0.71, 5.36, 38.83], [-2.16, 0.84, 38.82], [-0.71, 2.35, 38.83], [-2.16, 3.85, 38.82], [-2.16, 0.84, 36.73], [-0.71, 2.35, 36.73], [-2.16, 3.85, 36.73], [-0.71, 5.36, 36.73], [-0.71, 2.35, 34.66], [-2.16, 3.86, 34.66], [-0.71, 5.37, 34.66], [-2.16, 0.84, 34.66], [-2.16, 3.86, 32.59], [-0.71, 5.37, 32.59], [-2.16, 0.85, 32.59], [-0.71, 2.36, 32.59], [-0.71, 5.38, 30.53], [-2.16, 0.85, 30.53], [-0.71, 2.36, 30.53], [-2.16, 3.87, 30.54], [-2.16, 0.86, 28.47], [-0.71, 2.37, 28.47], [-2.16, 3.88, 28.47], [-0.71, 5.38, 28.47], [-0.7, 2.39, 26.44], [-2.16, 3.89, 26.42], [-0.71, 5.4, 26.44], [-2.16, 0.86, 26.42], [-3.61, 2.35, 43.02], [-5.05, 3.86, 43.03], [-3.61, 5.36, 43.01], [-5.05, 0.84, 43.03], [-5.05, 3.86, 40.93], [-3.61, 5.36, 40.91], [-5.05, 0.84, 40.93], [-3.61, 2.35, 40.91], [-3.6, 5.36, 38.83], [-5.05, 0.84, 38.82], [-3.6, 2.35, 38.83], [-5.05, 3.85, 38.82], [-5.05, 0.84, 36.73], [-3.6, 2.35, 36.73], [-5.05, 3.85, 36.73], [-3.6, 5.36, 36.73], [-3.6, 2.35, 34.66], [-5.05, 3.86, 34.66], [-3.6, 5.37, 34.66], [-5.05, 0.84, 34.66], [-5.05, 3.86, 32.59], [-3.6, 5.37, 32.59], [-5.05, 0.85, 32.59], [-3.6, 2.36, 32.59], [-3.61, 5.38, 30.53], [-5.05, 0.85, 30.53], [-3.61, 2.36, 30.53], [-5.05, 3.87, 30.53], [-5.06, 0.85, 28.44], [-3.61, 2.37, 28.47], [-5.06, 3.89, 28.44], [-3.6, 5.38, 28.47], [-3.61, 2.39, 26.44], [-5.03, 3.88, 26.39], [-3.6, 5.4, 26.44], [-5.03, 0.88, 26.41], [-6.5, 2.35, 43.02], [-7.94, 3.86, 43.03], [-6.5, 5.36, 43.01], [-7.94, 0.84, 43.03], [-7.94, 3.86, 40.93], [-6.5, 5.36, 40.91], [-7.94, 0.84, 40.93], [-6.5, 2.35, 40.91], [-6.5, 5.36, 38.83], [-7.94, 0.84, 38.82], [-6.5, 2.35, 38.83], [-7.94, 3.85, 38.82], [-7.94, 0.84, 36.73], [-6.49, 2.35, 36.73], [-7.94, 3.85, 36.73], [-6.49, 5.36, 36.73], [-6.49, 2.35, 34.66], [-7.94, 3.86, 34.66], [-6.49, 5.37, 34.66], [-7.94, 0.84, 34.66], [-7.94, 3.86, 32.59], [-6.49, 5.37, 32.59], [-7.94, 0.85, 32.59], [-6.49, 2.36, 32.59], [-6.49, 5.38, 30.51], [-7.94, 0.85, 30.53], [-6.49, 2.36, 30.52], [-7.94, 3.87, 30.53], [-7.93, 0.85, 28.44], [-6.5, 2.37, 28.46], [-7.93, 3.89, 28.44], [-6.5, 5.39, 28.42], [-6.5, 2.39, 26.41], [-7.96, 3.88, 26.39], [-6.5, 5.4, 26.19], [-7.96, 0.88, 26.41]], "largest_force_eV_per_A": 0.071}, "run_times": ["structure search with the learned potential PET-MAD and D3 (164 atoms): 362 s on 16 vCPUs (AMD EPYC).", "r²SCAN+rVV10 potentials and edges of a bulk crystal in our DFT code, 2 runs (4 to 14 atoms): 7 to 9 s each on 16 vCPUs (AMD EPYC).", "HSE06 band edges of a bulk crystal in our DFT code, 2 runs (4 to 14 atoms): 9 to 13 s each on 16 vCPUs (AMD EPYC).", "r²SCAN+rVV10 relaxation of a slab in our DFT code, 3 runs (56 to 164 atoms): 43 to 2,000 s each on 16 vCPUs (AMD EPYC, Intel Xeon).", "r²SCAN+rVV10 single point of a slab in our DFT code (164 atoms): 267 s on 60 vCPUs (AMD EPYC).", "r²SCAN+rVV10 single point of a slab in our DFT code, 2 runs (56 to 108 atoms): 55 to 259 s each on 16 vCPUs (AMD EPYC, Intel Xeon)."]}